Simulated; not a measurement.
{"series": "Adsorption of the hydrides of Si, P, S and Cl on aminated monoclinic HfO₂(001), with 3.8 bridging NH₂ and 3.8 bridging OH per nm²", "what_changes": "the element", "about": "These values are gathered from the members' own records, and the series may have further members that aren't given here. A pair of members is compared in the methods that have both. The methods disagree on it if two put it in opposite orders, each by more than any stated margin, and it's otherwise too close to tell if one is within that margin. Signs are counted likewise. A percentage is null where the mean size is within the margin. Agreement between methods doesn't show that they're right.", "quantities": [{"quantity": "adsorption energy, in eV", "methods_and_checks": ["Plane-wave PAW DFT, with one adsorbate in a periodic slab's cell. A learned potential proposed the poses, r²SCAN+rVV10 relaxed the best, and the other functionals took its lowest structure, which they relaxed again on metals and left as it was elsewhere, so another form may be lower in them. Each value is for the lowest structure found in which the adsorbate stays whole, counted from the clean slab and the free adsorbate, and is negative for binding. A member that reacted in every start, or in effect in its lowest structure, is missing. Reactions weren't searched for and no barrier was calculated, so a member with no remark on a lower product may be only metastable too. Members can also differ in their cell, as each one's coverage shows, and unlike surfaces in their slab's thickness and in how fully they're ended."], "members": [{"member": "SiH4", "note": "0.9 per nm²; H partly bonded to the surface's Hf at 2.64 Å; counted from a metastable form of the clean slab; its class is unchecked against measurements", "r²SCAN+rVV10": -0.34, "rev-vdW-DF2": -0.28, "RPBE-D3": -0.33, "HSE06-D3": -0.42, "ωB97M-V": -0.38}, {"member": "PH3", "note": "0.9 per nm²; P bonded to the surface's Hf at 2.98 Å; counted from a metastable form of the clean slab; its class is unchecked against measurements", "r²SCAN+rVV10": -0.51, "rev-vdW-DF2": -0.41, "RPBE-D3": -0.39, "HSE06-D3": -0.59, "ωB97M-V": -0.52}, {"member": "H2S", "note": "0.9 per nm²; S bonded to the surface's Hf at 3.07 Å, hydrogen-bonded; counted from a metastable form of the clean slab; its class is unchecked against measurements", "r²SCAN+rVV10": -0.53, "rev-vdW-DF2": -0.42, "RPBE-D3": -0.39, "HSE06-D3": -0.57, "ωB97M-V": -0.5}, {"member": "HCl", "note": "0.9 per nm²; hydrogen-bonded; counted from a metastable form of the clean slab; the search also met a lower product of a reaction, at -1.46 eV in r²SCAN+rVV10; its class is unchecked against measurements", "r²SCAN+rVV10": -0.34, "rev-vdW-DF2": -0.3, "RPBE-D3": -0.37, "HSE06-D3": -0.37, "ωB97M-V": -0.26}], "agreement": {"margin": 0.05, "all methods": {"on_each_member's_sign": {"agree": 4, "disagree": 0}, "on_each_pair's_order": {"agree": 2, "disagree": 0, "too_close_to_tell": 4}}, "rev-vdW-DF2 against r²SCAN+rVV10": {"on_each_member's_sign": {"agree": 4, "disagree": 0}, "on_each_pair's_order": {"agree": 4, "disagree": 0, "too_close_to_tell": 2}, "mean_difference": 0.0775, "mean_absolute_difference_as_percent_of_the_mean_size": 18.0, "mean_absolute_difference_in_changes_between_members_as_percent_of_their_mean_size": 33.8}, "RPBE-D3 against r²SCAN+rVV10": {"on_each_member's_sign": {"agree": 4, "disagree": 0}, "on_each_pair's_order": {"agree": 2, "disagree": 0, "too_close_to_tell": 4}, "mean_difference": 0.06, "mean_absolute_difference_as_percent_of_the_mean_size": 17.4, "mean_absolute_difference_in_changes_between_members_as_percent_of_their_mean_size": 83.8}, "HSE06-D3 against r²SCAN+rVV10": {"on_each_member's_sign": {"agree": 4, "disagree": 0}, "on_each_pair's_order": {"agree": 4, "disagree": 0, "too_close_to_tell": 2}, "mean_difference": -0.0575, "mean_absolute_difference_as_percent_of_the_mean_size": 13.4, "mean_absolute_difference_in_changes_between_members_as_percent_of_their_mean_size": 25.7}, "ωB97M-V against r²SCAN+rVV10": {"on_each_member's_sign": {"agree": 4, "disagree": 0}, "on_each_pair's_order": {"agree": 4, "disagree": 0, "too_close_to_tell": 2}, "mean_difference": 0.015, "mean_absolute_difference_as_percent_of_the_mean_size": 9.3, "mean_absolute_difference_in_changes_between_members_as_percent_of_their_mean_size": 54.1}}}]}